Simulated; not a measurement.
{"material": "amorphous Si₇₈Al₂₂ oxynitride with 37% N", "family": "silicate, aluminate and oxynitride glasses", "design": {"Al": 22, "Mg": 0, "Sr": 0, "La": 0, "Y": 0, "Sc": 0, "Ta": 0, "Ti": 0, "nitrogen": 37}, "nominal_atomic_percent": {"Si": 30.06, "Al": 8.48, "O": 38.72, "N": 22.74}, "method": "One small cell of this glass, which a learned potential quenched from the melt. r²SCAN in the DFT code relaxed the atoms without spin, in a cell whose volume the potential had set, and HSE06 was run on the result. A gap lies between a cell's highest filled and lowest empty levels at Γ, so tail and defect states count. The formation energy is from the elements' crystals and O₂ and N₂ molecules, with no correction. The quench is many orders of magnitude faster than any real melt's, and the glass has no hydrogen or pores, so a deposited film may be denser or lighter. This composition may crystallise, unmix or lose nitrogen when it is really melted.", "check_against_measurements": "None of these values has been checked against measurements.", "atoms_in_the_cell": {"Al": 7, "N": 19, "O": 32, "Si": 25}, "shows_crystalline_order": false, "formation_energy_ev_per_atom": -2.149, "r2scan_gap_ev": 4.155, "hse06_gap_ev": 5.121, "relaxation": {"converged": true, "steps": 6, "energy_change_ev": -0.107, "largest_force_left_ev_per_angstrom": 0.026}, "structure_from_the_learned_potential": {"cubic_cell_side_angstrom": 10.118, "positions_angstrom": {"Al": [[1.929, 9.646, 6.021], [7.793, 2.749, 4.926], [9.043, 0.418, 4.263], [10.045, 1.019, 1.219], [9.535, 5.366, 6.688], [9.641, 8.05, 5.055], [8.388, 7.855, 7.912]], "N": [[8.09, 6.512, 3.471], [9.923, 7.946, 8.966], [7.913, 9.603, 7.558], [2.978, 1.149, 6.14], [2.962, 8.826, 4.709], [5.882, 3.544, 0.336], [9.767, 4.7, 3.222], [7.198, 3.538, 3.381], [7.92, 8.936, 4.739], [1.73, 3.322, 4.44], [5.387, 9.862, 6.172], [0.596, 7.373, 3.652], [9.959, 5.106, 8.554], [5.697, 4.264, 7.764], [4.668, 6.174, 9.506], [3.103, 6.136, 4.378], [9.495, 1.167, 9.538], [0.843, 2.791, 7.146], [5.48, 7.674, 4.393]], "O": [[7.718, 1.131, 5.465], [9.446, 2.192, 4.27], [4.735, 1.806, 8.2], [6.22, 0.937, 1.584], [3.622, 0.329, 1.429], [5.452, 4.952, 5.058], [7.559, 9.676, 0.006], [7.185, 1.926, 8.607], [1.746, 6.517, 9.995], [8.332, 4.411, 5.542], [2.814, 7.988, 2.141], [1.889, 8.247, 7.141], [0.273, 9.721, 5.189], [7.031, 6.755, 8.197], [8.684, 0.378, 2.367], [5.436, 2.431, 5.818], [1.028, 9.876, 1.609], [1.103, 0.211, 7.911], [5.006, 0.189, 3.666], [4.708, 2.6, 2.634], [4.695, 6.558, 6.786], [5.561, 5.168, 2.124], [9.622, 6.394, 1.079], [6.877, 8.544, 2.241], [3.338, 4.657, 0.765], [1.408, 2.766, 9.49], [3.305, 3.924, 6.099], [2.382, 8.988, 9.727], [0.976, 5.37, 5.946], [0.538, 2.424, 1.998], [9.079, 7.062, 6.424], [2.56, 4.798, 8.313]], "Si": [[4.765, 1.007, 2.319], [5.883, 2.871, 8.85], [7.039, 7.851, 3.704], [1.145, 3.994, 8.402], [2.458, 9.302, 1.208], [0.377, 3.162, 3.391], [9.743, 6.333, 2.702], [8.168, 4.862, 3.851], [1.269, 8.758, 8.538], [5.987, 3.544, 2.196], [2.183, 4.884, 5.041], [7.338, 9.912, 1.567], [4.661, 6.39, 5.129], [4.948, 4.982, 0.629], [8.035, 0.551, 8.903], [5.612, 6.015, 8.067], [4.611, 1.21, 6.656], [2.33, 7.609, 3.684], [4.61, 9.166, 4.741], [0.636, 1.651, 8.521], [7.132, 9.834, 6.087], [0.137, 6.435, 9.673], [5.0, 3.937, 6.24], [2.103, 2.563, 5.958], [3.015, 5.635, 9.616]]}}, "structure_relaxed_by_dft": {"cubic_cell_side_angstrom": 10.118, "positions_angstrom": {"Al": [[1.931, 9.636, 6.041], [7.842, 2.741, 4.92], [9.054, 0.411, 4.243], [10.039, 1.033, 1.202], [9.568, 5.376, 6.705], [9.647, 8.043, 5.064], [8.387, 7.863, 7.927]], "N": [[8.097, 6.502, 3.48], [9.921, 7.96, 8.97], [7.919, 9.607, 7.543], [2.967, 1.148, 6.125], [2.963, 8.834, 4.71], [5.834, 3.539, 0.344], [9.778, 4.696, 3.213], [7.217, 3.53, 3.376], [7.926, 8.932, 4.731], [1.751, 3.331, 4.415], [5.39, 9.869, 6.155], [0.602, 7.376, 3.667], [9.996, 5.122, 8.555], [5.703, 4.264, 7.758], [4.678, 6.149, 9.51], [3.112, 6.152, 4.368], [9.485, 1.153, 9.524], [0.862, 2.784, 7.15], [5.49, 7.675, 4.393]], "O": [[7.727, 1.132, 5.451], [9.483, 2.184, 4.265], [4.697, 1.816, 8.197], [6.171, 0.908, 1.518], [3.541, 0.372, 1.456], [5.435, 4.947, 5.065], [7.568, 9.642, 10.11], [7.153, 1.904, 8.632], [1.757, 6.551, 9.972], [8.354, 4.403, 5.533], [2.799, 8.002, 2.138], [1.895, 8.233, 7.151], [0.27, 9.716, 5.197], [7.048, 6.743, 8.194], [8.645, 0.414, 2.353], [5.408, 2.427, 5.812], [0.974, 9.852, 1.611], [1.121, 0.216, 7.894], [5.031, 0.147, 3.622], [4.723, 2.583, 2.66], [4.702, 6.576, 6.792], [5.559, 5.159, 2.143], [9.655, 6.395, 1.089], [6.895, 8.52, 2.227], [3.315, 4.738, 0.839], [1.373, 2.741, 9.508], [3.286, 3.94, 6.107], [2.375, 9.017, 9.728], [0.997, 5.392, 5.936], [0.56, 2.419, 1.99], [9.084, 7.065, 6.431], [2.588, 4.741, 8.373]], "Si": [[4.746, 1.0, 2.299], [5.854, 2.865, 8.859], [7.045, 7.843, 3.695], [1.158, 3.979, 8.425], [2.416, 9.314, 1.214], [0.399, 3.163, 3.368], [9.747, 6.341, 2.708], [8.188, 4.858, 3.848], [1.269, 8.763, 8.539], [5.98, 3.542, 2.21], [2.196, 4.893, 5.033], [7.322, 9.901, 1.548], [4.665, 6.397, 5.137], [4.928, 4.99, 0.655], [8.026, 0.538, 8.902], [5.617, 6.024, 8.069], [4.591, 1.207, 6.658], [2.33, 7.621, 3.679], [4.607, 9.169, 4.725], [0.639, 1.637, 8.521], [7.136, 9.833, 6.076], [0.152, 6.457, 9.676], [4.997, 3.929, 6.246], [2.106, 2.574, 5.947], [3.017, 5.648, 9.634]]}}, "run_times": ["a learned potential's quench at 7 K/ps in LAMMPS, 4 melts to a run, 4 runs (397 to 402 atoms): 4,134 to 4,312 s each on 4 vCPUs (AMD EPYC).", "a learned potential's quench of 6 small cells in LAMMPS (83 atoms): 278 s on 4 vCPUs (AMD EPYC).", "r²SCAN relaxation, 6 runs (78 to 83 atoms): 23 to 51 s each on 16 vCPUs (Intel Xeon).", "r²SCAN single point, 6 runs (78 to 83 atoms): 6 to 10 s each on 16 vCPUs (AMD EPYC, Intel Xeon).", "HSE06 single point, 6 runs (78 to 83 atoms): 15 to 32 s each on 16 vCPUs (Intel Xeon)."]}